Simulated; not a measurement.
{"series": "Wet etching by HF₂⁻ with NH₄⁺, with 3 further water molecules: MH₂ with two M′H₃ groups, one of which leaves", "what_changes": "the elements M and M′", "about": "These values are gathered from the members' own records, and the series may have further members that aren't given here. A pair of members is compared in the methods that have both. The methods disagree on it if two put it in opposite orders, each by more than any stated margin, and it's otherwise too close to tell if one is within that margin. Signs are counted likewise. A percentage is null where the mean size is within the margin. Agreement between methods doesn't show that they're right.", "quantities": [{"quantity": "the free-energy barrier at 25 °C, in kJ/mol, as the largest rise from the separate reactants, their complex or an intermediate", "methods_and_checks": ["Each cluster is a free molecule, whose name gives the bond that breaks after a dash, or as atoms 1 and 2 of its SMILES, and one step's rate isn't a film's etch rate. The functionals' values are def2-TZVPD single points by PySCF 2.15.1, in SMD water unless another continuum is named, on B3LYP-D4's structures, which a learned potential proposed, and with B3LYP-D4's vibrations. Any CCSD(T) is Psi4 1.11's DLPNO, with MP2's correction to the basis limit and ωB97M-V's solvation. The separate reactants are the cluster alone, and the etchant with its waters, each at 1 mol/L but for water, which is pure. Every method's barrier is along the path whose top is the lowest found by ωB97M-V, though it may start from a minimum beside that path, and every method's highest free energy is on that same path, which needn't be the lowest by the other methods. These calculations missed their check against measurements. ωB97M-V's barriers are 13 kJ/mol (17%) off on average for molecules in water, and order 49 of 53 clearly different pairs rightly, but its differences are about as far off as the measured ones are large. Against films' etch rates it's 27 kJ/mol (30%) off for Si, Ge and their compounds, and 44 (54%) too low for metals' oxides. It orders only 24 of 35 clear pairs of films rightly, and wrongly makes nitride faster than silica in dilute HF, and Ge slower than Si in H₂O₂.", "The etchant's parts start together, and the cost of bringing them together from a dilute bath is left out."], "members": [{"member": "SiH₂(SiH₃)–SiH₃", "note": "Associative. Its zero leaves out the coming together of HF₂⁻ and NH₄⁺ from a dilute bath, whose free energy is +11 kJ/mol by ωB97M-V at 1 mol/L, from three waters round each.", "ωB97M-V": 101.5, "PBE0-D3(BJ)": 104.9, "r²SCAN-D4": 106.5, "LC-ωPBE-D3(BJ)": 114.4, "CCSD(T)": 108.9, "ωB97M-V in C-PCM": 105.1}, {"member": "SiH₂(GeH₃)–GeH₃", "note": "Associative. Its zero leaves out the coming together of HF₂⁻ and NH₄⁺ from a dilute bath, whose free energy is +11 kJ/mol by ωB97M-V at 1 mol/L, from three waters round each. Its record lists a doubt.", "ωB97M-V": 85.8, "PBE0-D3(BJ)": 94.0, "r²SCAN-D4": 86.7, "LC-ωPBE-D3(BJ)": 107.0, "ωB97M-V in C-PCM": 93.0}, {"member": "GeH₂(SiH₃)–SiH₃", "note": "Direct. Its zero leaves out the coming together of HF₂⁻ and NH₄⁺ from a dilute bath, whose free energy is +11 kJ/mol by ωB97M-V at 1 mol/L, from three waters round each.", "ωB97M-V": 165.0, "PBE0-D3(BJ)": 165.9, "r²SCAN-D4": 163.1, "LC-ωPBE-D3(BJ)": 175.3, "ωB97M-V in C-PCM": 171.2}, {"member": "GeH₂(GeH₃)–GeH₃", "note": "Direct. Its zero leaves out the coming together of HF₂⁻ and NH₄⁺ from a dilute bath, whose free energy is +11 kJ/mol by ωB97M-V at 1 mol/L, from three waters round each.", "ωB97M-V": 151.2, "PBE0-D3(BJ)": 158.3, "r²SCAN-D4": 151.4, "LC-ωPBE-D3(BJ)": 167.6, "ωB97M-V in C-PCM": 164.6}], "agreement": {"margin": 4.0, "all methods": {"on_each_member's_sign": {"agree": 4, "disagree": 0}, "on_each_pair's_order": {"agree": 6, "disagree": 0}}, "PBE0-D3(BJ) against ωB97M-V": {"on_each_member's_sign": {"agree": 4, "disagree": 0}, "on_each_pair's_order": {"agree": 6, "disagree": 0}, "mean_difference": 4.9, "mean_absolute_difference_as_percent_of_the_mean_size": 3.9, "mean_absolute_difference_in_changes_between_members_as_percent_of_their_mean_size": 8.9}, "r²SCAN-D4 against ωB97M-V": {"on_each_member's_sign": {"agree": 4, "disagree": 0}, "on_each_pair's_order": {"agree": 6, "disagree": 0}, "mean_difference": 1.05, "mean_absolute_difference_as_percent_of_the_mean_size": 1.6, "mean_absolute_difference_in_changes_between_members_as_percent_of_their_mean_size": 7.4}, "LC-ωPBE-D3(BJ) against ωB97M-V": {"on_each_member's_sign": {"agree": 4, "disagree": 0}, "on_each_pair's_order": {"agree": 6, "disagree": 0}, "mean_difference": 15.2, "mean_absolute_difference_as_percent_of_the_mean_size": 12.1, "mean_absolute_difference_in_changes_between_members_as_percent_of_their_mean_size": 12.6}, "ωB97M-V in C-PCM against ωB97M-V": {"on_each_member's_sign": {"agree": 4, "disagree": 0}, "on_each_pair's_order": {"agree": 6, "disagree": 0}, "mean_difference": 7.6, "mean_absolute_difference_as_percent_of_the_mean_size": 6.0, "mean_absolute_difference_in_changes_between_members_as_percent_of_their_mean_size": 10.6}}}, {"quantity": "the path's highest free energy above the separate reactants at 25 °C, in kJ/mol", "methods_and_checks": ["Each cluster is a free molecule, whose name gives the bond that breaks after a dash, or as atoms 1 and 2 of its SMILES, and one step's rate isn't a film's etch rate. The functionals' values are def2-TZVPD single points by PySCF 2.15.1, in SMD water unless another continuum is named, on B3LYP-D4's structures, which a learned potential proposed, and with B3LYP-D4's vibrations. Any CCSD(T) is Psi4 1.11's DLPNO, with MP2's correction to the basis limit and ωB97M-V's solvation. The separate reactants are the cluster alone, and the etchant with its waters, each at 1 mol/L but for water, which is pure. Every method's barrier is along the path whose top is the lowest found by ωB97M-V, though it may start from a minimum beside that path, and every method's highest free energy is on that same path, which needn't be the lowest by the other methods. These calculations missed their check against measurements. ωB97M-V's barriers are 13 kJ/mol (17%) off on average for molecules in water, and order 49 of 53 clearly different pairs rightly, but its differences are about as far off as the measured ones are large. Against films' etch rates it's 27 kJ/mol (30%) off for Si, Ge and their compounds, and 44 (54%) too low for metals' oxides. It orders only 24 of 35 clear pairs of films rightly, and wrongly makes nitride faster than silica in dilute HF, and Ge slower than Si in H₂O₂.", "The etchant's parts start together, and the cost of bringing them together from a dilute bath is left out."], "members": [{"member": "SiH₂(SiH₃)–SiH₃", "ωB97M-V": 101.5, "PBE0-D3(BJ)": 104.9, "r²SCAN-D4": 106.5, "LC-ωPBE-D3(BJ)": 114.4, "CCSD(T)": 108.9, "ωB97M-V in C-PCM": 105.1}, {"member": "SiH₂(GeH₃)–GeH₃", "ωB97M-V": 85.8, "PBE0-D3(BJ)": 94.0, "r²SCAN-D4": 86.7, "LC-ωPBE-D3(BJ)": 107.0, "ωB97M-V in C-PCM": 93.0}, {"member": "GeH₂(SiH₃)–SiH₃", "ωB97M-V": 165.0, "PBE0-D3(BJ)": 165.9, "r²SCAN-D4": 163.1, "LC-ωPBE-D3(BJ)": 175.3, "ωB97M-V in C-PCM": 171.2}, {"member": "GeH₂(GeH₃)–GeH₃", "ωB97M-V": 151.2, "PBE0-D3(BJ)": 158.3, "r²SCAN-D4": 151.4, "LC-ωPBE-D3(BJ)": 167.6, "ωB97M-V in C-PCM": 164.6}], "agreement": {"margin": 4.0, "all methods": {"on_each_member's_sign": {"agree": 4, "disagree": 0}, "on_each_pair's_order": {"agree": 6, "disagree": 0}}, "PBE0-D3(BJ) against ωB97M-V": {"on_each_member's_sign": {"agree": 4, "disagree": 0}, "on_each_pair's_order": {"agree": 6, "disagree": 0}, "mean_difference": 4.9, "mean_absolute_difference_as_percent_of_the_mean_size": 3.9, "mean_absolute_difference_in_changes_between_members_as_percent_of_their_mean_size": 8.9}, "r²SCAN-D4 against ωB97M-V": {"on_each_member's_sign": {"agree": 4, "disagree": 0}, "on_each_pair's_order": {"agree": 6, "disagree": 0}, "mean_difference": 1.05, "mean_absolute_difference_as_percent_of_the_mean_size": 1.6, "mean_absolute_difference_in_changes_between_members_as_percent_of_their_mean_size": 7.4}, "LC-ωPBE-D3(BJ) against ωB97M-V": {"on_each_member's_sign": {"agree": 4, "disagree": 0}, "on_each_pair's_order": {"agree": 6, "disagree": 0}, "mean_difference": 15.2, "mean_absolute_difference_as_percent_of_the_mean_size": 12.1, "mean_absolute_difference_in_changes_between_members_as_percent_of_their_mean_size": 12.6}, "ωB97M-V in C-PCM against ωB97M-V": {"on_each_member's_sign": {"agree": 4, "disagree": 0}, "on_each_pair's_order": {"agree": 6, "disagree": 0}, "mean_difference": 7.6, "mean_absolute_difference_as_percent_of_the_mean_size": 6.0, "mean_absolute_difference_in_changes_between_members_as_percent_of_their_mean_size": 10.6}}}]}